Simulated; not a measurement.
{"material": "I-43d Bi₄Si₃O₁₂(110) on Ia-3 Y₂O₃(110)", "family": "junctions of semiconductors and insulators", "design": {"substrate": "Y2O3", "film": "Bi4Si3O12", "fit": 1}, "method": "One abrupt interface between two stoichiometric slabs in vacuum, at 0 K, with the film strained to the substrate. Indices are on the axes of each space group's standard setting. Each crystal was relaxed beforehand in r²SCAN+rVV10 in VASP. The learned potential PET-MAD ranked its faces and endings, and with D3 chose the arrangement, and but for magnetic metals and some other magnets set the film's thinning and inner displacements and each slab's far face, which DFT holds as they are. r²SCAN+rVV10 in our DFT code (PAW, 480 eV, dipole correction) relaxed up to 6 Å on each side of the interface, and the same atoms of each slab alone, for up to three pairs of endings. The values are those of the pair with the highest work of separation less the cost of its two cuts, which is the potential's less what the bare slabs gain in DFT. Band edges are those of the unstrained bulk crystals in HSE06, plus any spin–orbit shift, lined up by the atoms' potentials in each slab's middle, and followed to the interface along any field there. The spin–orbit shifts of Bi₄Si₃O₁₂ are HSE06's own, on that build. They're how far the whole zone's edges move, against the mean potential, when the coupling is turned on. The spin–orbit shifts of Y₂O₃ are from r²SCAN in VASP.", "check_against_measurements": {"summary": "The valence offsets were compared with published measurements on 103 pairs, whatever face was measured, and the conduction offsets on 40, many of them derived from measured gaps. They were 0.91 and 0.93 eV off (root mean square). Half of the valence offsets were within 0.38 eV, but 19 missed by over 1 eV, and the worst by 3.9 eV. Sorted afterwards, those with a face that is said to be made neutral by a partly filled plane, or with a warning of a field, did no better than predicting no change, and those with a gap of over 6 eV were about 1.2 eV off. The work and the dipole are unchecked. About a fifth of the library was added after this comparison: most of its magnets, ordered alloys and semimetals, every crystal of over 24 atoms, and those with Pr, Nd or a noble gas.", "properties": {"valence offset": {"bar": "missed, with a mean error in a change of 0.92 eV, against a bar of 0.35 and 1.76 for predicting no change", "least_change_taken_as_resolved": "0.95 eV"}, "conduction offset": {"bar": "missed, with a mean error in a change of 0.70 eV, against a bar of 0.35 and 1.42 for predicting no change", "least_change_taken_as_resolved": "0.95 eV"}}}, "warnings": ["Only those faces of Y₂O₃ that have small cells were tried, so it may have one of lower energy.", "Only those faces of Bi₄Si₃O₁₂ that have small cells were tried, so it may have one of lower energy.", "Nothing tests how far the two crystals would react in time, or whether this interface could be grown. Other faces, endings or oxygen contents can give very different values."], "caution": "Some of these results are doubtful; see the notes after them.", "substrate": {"formula": "Y2O3", "space_group": "Ia-3", "lattice_lengths_A": [10.585, 10.585, 10.585], "face": "(110)", "cells_in_the_ending": 1, "outer_planes_before_relaxing": "Y₃O₃, YO₃ at 0.4 Å, YO₃ at 1.9 Å, Y₃O₂ at 2.2 Å", "on_the_relaxed_bare_face": "each element's outermost atom lies at a depth of 0.0 Å for O and 0.1 Å for Y", "hse06_gap_eV": 5.68, "r2scan_rvv10_gap_without_spin_orbit_coupling_eV": 4.61, "spin_orbit_coupling_included": true, "bare_ionisation_energy_eV": 5.92, "bare_electron_affinity_eV": 0.24}, "film": {"formula": "Bi4Si3O12", "space_group": "I-43d", "lattice_lengths_A": [10.239, 10.239, 10.239], "face": "(110)", "cells_in_the_ending": 1, "outer_planes_before_relaxing": "O, Bi at 0.6 Å, O at 1.1 Å, BiSiO₂ at 1.7 Å (the cut goes through a plane of Bi₂, and leaves it partly filled, with Bi)", "on_the_relaxed_bare_face": "each element's outermost atom lies at a depth of 0.0 Å for O, 0.8 Å for Bi and 1.3 Å for Si", "note": "The lattice lengths are the unstrained crystal's, and the bare levels the strained film's.", "hse06_gap_eV": 4.69, "r2scan_rvv10_gap_without_spin_orbit_coupling_eV": 4.54, "spin_orbit_coupling_included": true, "bare_ionisation_energy_eV": 7.19, "bare_electron_affinity_eV": 2.5}, "fit": "1 cell of Bi₄Si₃O₁₂(110) on 1 of Y₂O₃(110), with [1-11] along [1-1-1], in 79.2 Å² and 195 atoms; the film is strained by +3.4% and +3.4% in the plane and −1.2% along its normal", "values": {"valence_offset_eV": -0.16, "conduction_offset_eV": -1.15, "work_of_separation_J_per_m2": 1.53, "shortest_distance_across_A": 2.13, "interface_dipole_eV": 1.12, "alignment": "staggered (type II), with the lower conduction edge in Bi₄Si₃O₁₂ and the higher valence edge in Y₂O₃"}, "standard_errors": {}, "definitions": {"valence_offset_eV": "The film's valence edge less the substrate's.", "conduction_offset_eV": "The film's conduction edge less the substrate's.", "work_of_separation_J_per_m2": "The energy to part the interface into two relaxed slabs, with the film still strained.", "shortest_distance_across_A": "The shortest distance between an atom of the substrate and one of the film.", "interface_dipole_eV": "How far joining raises the film's levels against the substrate's, from where a common vacuum level puts them."}, "search": ["the learned potential PET-MAD, with D3's dispersion, relaxed 64 placings of 2 pairs of endings, and has a work of separation of 1.56 J/m² for this one", "Y₂O₃ ends, before relaxing and in one cell of its face, in Y₃O₃, YO₃ at 0.4 Å, YO₃ at 1.9 Å, Y₃O₂ at 2.2 Å", "Bi₄Si₃O₁₂ ends, before relaxing and in one cell of its face, in O, Bi at 0.6 Å, O at 1.1 Å, BiSiO₂ at 1.7 Å (the cut goes through a plane of Bi₂, and leaves it partly filled, with Bi)"], "other_endings": ["in the same DFT with Y₂O₃ ending in YO₃, Y₃O₂ at 0.4 Å, O at 0.6 Å, Y₃O₃ at 2.1 Å, which ranks 0.08 J/m² behind: valence offset −0.20 eV, conduction offset −1.19 eV, dipole +0.89 eV and work of separation 1.45 J/m², with a bare ionisation energy of 6.10 eV for Y₂O₃ and Bi–O nearest across (its joined cell's furthest atom, of Bi, moved 1.11 Å; less sure, for a rearranged bare slab)"], "bonding": "shortest distance across 2.13 Å (Bi–O, the film's atom first); contacts within 1.17 times their covalent radii and 0.7 Å of both atoms' shortest: Bi–O 5.0 per nm² at 2.13–2.26 Å, O–Y 10.1 per nm² at 2.29–2.55 Å", "structure": {"cell_A": [[9.167, 0.0, 0.0], [-3.056, 8.643, 0.0], [0.0, 0.0, 50.4]], "symbols": "O Y O O Y Y O O Y O Y O O O Y Y O O O Y O Y O O Y Y O O Y O Y O O O Y Y O O O Y O Y O O Y Y O O Y O Y O O O Y Y O O O Y O Y O O Y Y O O Y O Y O O O Y Y O O O Y O Y O O Y Y O O Y O Y O O O Y Y O O O Y O Bi O Si O O Bi O O Si O O Bi O O Si O O Bi Bi O O Si O O Bi O O Si O O Bi O O Si O O Bi Bi O O Si O O Bi O O Si O O Bi O O Si O O Bi Bi O O Si O O Bi O O Si O O Bi O O Si O O Bi Bi O O Si O O Bi O O Si O O Bi O O Si O Bi O", "substrate_atoms": 100, "positions_from_the_learned_potential_A": [[0.86, 4.26, 7.01], [4.31, 0.22, 7.2], [3.83, 2.34, 7.08], [6.65, 5.92, 7.23], [1.54, 2.23, 7.38], [4.61, 6.53, 7.41], [2.45, 6.98, 7.27], [-0.66, 1.96, 7.58], [-1.24, 4.17, 7.56], [2.27, 0.02, 7.62], [1.72, 5.35, 8.72], [5.25, 7.83, 8.96], [5.25, 0.82, 9.02], [4.04, 5.23, 9.0], [4.41, 3.0, 9.11], [-1.72, 7.27, 9.03], [6.6, 3.38, 9.25], [2.09, 3.11, 9.3], [-0.47, 5.4, 9.26], [7.48, 1.26, 9.36], [-0.73, 8.54, 10.67], [4.38, 6.63, 10.79], [2.06, 6.44, 10.74], [-0.46, 2.31, 10.94], [-1.51, 4.33, 11.01], [4.58, 0.0, 11.02], [6.59, 6.34, 11.07], [4.05, 2.21, 11.24], [1.74, 2.03, 11.24], [6.85, 0.08, 11.33], [-1.33, 7.42, 12.63], [6.58, 3.24, 12.71], [4.05, 5.59, 12.72], [-0.47, 5.26, 12.79], [1.73, 5.68, 12.87], [7.84, 1.36, 12.87], [2.06, 3.47, 12.95], [0.86, 7.84, 13.03], [0.86, 0.81, 13.04], [4.38, 3.38, 13.12], [3.92, 8.64, 14.42], [7.44, 4.46, 14.5], [-2.33, 6.71, 14.51], [3.78, 1.84, 14.66], [4.58, 6.48, 14.74], [1.53, 2.16, 14.74], [-0.73, 2.48, 14.82], [2.33, 6.25, 14.98], [1.73, 8.5, 14.99], [5.25, 4.33, 15.06], [7.84, 0.94, 16.37], [2.19, 3.52, 16.45], [-0.86, 5.12, 16.46], [0.99, 0.85, 16.53], [-1.73, 7.28, 16.61], [4.38, 2.96, 16.61], [0.47, 7.7, 16.7], [5.12, 7.38, 16.77], [5.64, 1.08, 16.78], [1.33, 5.54, 16.86], [5.38, 4.23, 18.17], [1.33, 2.3, 18.24], [8.17, 2.12, 18.25], [2.58, 6.62, 18.4], [4.58, 0.0, 18.49], [-1.53, 4.32, 18.49], [3.53, 2.02, 18.57], [-2.06, 6.52, 18.72], [4.78, 6.34, 18.73], [0.73, 4.41, 18.81], [4.76, 3.06, 20.16], [0.47, 7.57, 20.21], [0.98, 1.29, 20.2], [5.63, 0.93, 20.28], [7.82, 1.36, 20.37], [1.73, 5.71, 20.32], [5.15, 7.77, 20.44], [6.97, 3.52, 20.55], [3.93, 5.12, 20.47], [-1.7, 7.74, 20.6], [0.8, 4.41, 21.94], [4.38, 0.15, 22.11], [3.68, 2.45, 21.99], [6.95, 6.16, 22.21], [1.53, 2.22, 22.29], [4.67, 6.41, 22.14], [2.47, 6.83, 22.18], [8.43, 1.89, 22.48], [-1.34, 4.12, 22.56], [2.12, 0.07, 22.55], [1.7, 5.4, 23.71], [5.34, 7.7, 23.91], [5.45, 1.29, 23.6], [4.07, 5.13, 23.95], [4.22, 2.89, 24.43], [-1.45, 7.3, 24.08], [7.15, 3.25, 24.61], [2.01, 3.23, 24.28], [-0.45, 5.35, 24.31], [7.41, 1.07, 24.29], [5.13, 4.55, 43.39], [4.21, 6.57, 42.64], [5.31, 8.33, 42.37], [6.01, 4.27, 42.07], [7.63, 4.3, 42.15], [5.57, 5.67, 41.25], [3.33, 1.66, 41.72], [1.54, 0.58, 41.4], [0.69, 6.2, 41.25], [-0.03, 0.36, 41.1], [5.53, 2.94, 41.23], [8.44, 1.81, 40.71], [-0.05, 4.14, 40.74], [3.21, 6.85, 40.59], [4.56, 0.2, 40.8], [1.6, 7.23, 40.4], [2.75, 2.81, 40.07], [5.96, 8.06, 39.76], [4.98, 6.2, 39.14], [6.43, 1.91, 39.53], [7.55, 3.91, 39.02], [1.11, 7.2, 38.84], [3.18, 3.23, 38.55], [2.89, 4.83, 38.34], [4.77, 2.94, 38.3], [-1.24, 8.43, 38.27], [-1.96, 6.35, 38.03], [3.99, 7.58, 37.78], [-1.43, 4.85, 37.65], [2.28, 2.33, 37.51], [0.14, 4.86, 37.24], [1.83, 6.25, 37.07], [6.86, 1.39, 37.0], [0.15, 0.37, 36.99], [7.73, 0.01, 36.78], [-0.09, 8.01, 36.46], [6.83, 4.35, 36.39], [5.49, 2.68, 35.87], [0.91, 2.69, 35.89], [2.24, 4.35, 35.37], [4.49, 8.01, 35.29], [3.14, 0.01, 34.98], [4.73, 0.37, 34.76], [2.28, 1.39, 34.75], [6.41, 6.24, 34.68], [4.72, 4.86, 34.51], [6.87, 2.33, 34.24], [3.13, 4.85, 34.09], [-0.48, 7.53, 33.94], [2.61, 6.35, 33.67], [3.35, 8.4, 33.5], [0.16, 2.89, 33.43], [-1.61, 4.86, 33.42], [7.74, 3.24, 33.21], [5.67, 7.18, 32.89], [2.96, 3.84, 32.81], [1.83, 2.03, 32.3], [0.3, 6.35, 32.31], [1.43, 8.16, 31.79], [7.2, 2.86, 31.72], [6.21, 7.57, 31.4], [-0.09, 0.54, 31.19], [-1.37, 7.21, 31.18], [4.88, 4.08, 31.11], [4.14, 2.03, 30.93], [1.04, 3.19, 30.61], [4.71, 0.54, 30.56], [5.24, 6.66, 30.46], [6.32, 0.52, 30.23], [7.99, 1.92, 29.93], [0.77, 5.69, 29.69], [3.18, 4.75, 29.96], [1.64, 4.31, 29.56], [5.7, 3.44, 29.17], [3.91, 0.04, 29.23], [-0.45, 7.08, 28.51], [3.84, 7.06, 28.97], [5.21, 8.61, 28.22], [1.66, 3.66, 28.07], [5.77, 4.27, 27.75], [7.35, 4.45, 27.39], [5.19, 5.78, 27.92], [3.31, 2.09, 27.89], [1.6, 0.69, 27.88], [0.93, 7.11, 26.88], [0.24, 0.28, 27.08], [4.82, 3.56, 26.62], [-0.37, 1.42, 26.09], [-0.41, 3.77, 25.93], [3.08, 8.14, 25.74], [3.86, 1.04, 26.0], [1.43, 8.18, 25.74], [-2.42, 7.59, 26.2], [4.64, 6.53, 25.59], [0.88, 7.62, 24.31]], "relaxed_positions_A": [[0.86, 4.26, 7.01], [4.31, 0.22, 7.2], [3.83, 2.34, 7.08], [6.65, 5.92, 7.23], [1.54, 2.23, 7.38], [4.61, 6.53, 7.41], [2.45, 6.98, 7.27], [-0.66, 1.96, 7.58], [-1.24, 4.17, 7.56], [2.27, 0.02, 7.62], [1.72, 5.35, 8.72], [5.25, 7.83, 8.96], [5.25, 0.82, 9.02], [4.04, 5.23, 9.0], [4.41, 3.0, 9.11], [-1.72, 7.27, 9.03], [6.6, 3.38, 9.25], [2.09, 3.11, 9.3], [-0.47, 5.4, 9.26], [7.48, 1.26, 9.36], [-0.73, 8.54, 10.67], [4.38, 6.63, 10.79], [2.06, 6.44, 10.74], [-0.46, 2.31, 10.94], [-1.51, 4.33, 11.01], [4.58, 0.0, 11.02], [6.59, 6.34, 11.07], [4.05, 2.21, 11.24], [1.74, 2.03, 11.24], [6.85, 0.08, 11.33], [-1.33, 7.42, 12.63], [6.58, 3.24, 12.71], [4.05, 5.59, 12.72], [-0.47, 5.26, 12.79], [1.73, 5.68, 12.87], [7.84, 1.36, 12.87], [2.06, 3.47, 12.95], [0.86, 7.84, 13.03], [0.86, 0.81, 13.04], [4.38, 3.38, 13.12], [3.92, 8.64, 14.42], [7.44, 4.46, 14.5], [-2.33, 6.71, 14.51], [3.78, 1.84, 14.66], [4.58, 6.48, 14.74], [1.53, 2.16, 14.74], [-0.73, 2.48, 14.82], [2.33, 6.25, 14.98], [1.73, 8.5, 14.99], [5.25, 4.33, 15.06], [7.84, 0.94, 16.37], [2.19, 3.52, 16.45], [-0.86, 5.12, 16.46], [0.99, 0.85, 16.53], [-1.73, 7.28, 16.61], [4.38, 2.96, 16.61], [0.47, 7.7, 16.7], [5.12, 7.38, 16.77], [5.64, 1.08, 16.78], [1.33, 5.54, 16.86], [5.38, 4.23, 18.17], [1.33, 2.3, 18.24], [8.17, 2.12, 18.25], [2.58, 6.62, 18.4], [4.58, 0.0, 18.49], [-1.53, 4.32, 18.49], [3.53, 2.02, 18.57], [-2.06, 6.52, 18.72], [4.78, 6.34, 18.73], [0.73, 4.41, 18.81], [4.76, 3.06, 20.14], [0.47, 7.57, 20.21], [0.98, 1.29, 20.21], [5.63, 0.93, 20.28], [7.82, 1.36, 20.36], [1.73, 5.71, 20.32], [5.15, 7.78, 20.44], [6.97, 3.52, 20.56], [3.93, 5.12, 20.48], [-1.7, 7.74, 20.59], [0.81, 4.42, 21.94], [4.38, 0.15, 22.1], [3.69, 2.45, 22.0], [6.96, 6.17, 22.22], [1.53, 2.22, 22.27], [4.66, 6.41, 22.12], [2.48, 6.83, 22.19], [8.43, 1.89, 22.47], [-1.34, 4.11, 22.55], [2.12, 0.08, 22.55], [1.7, 5.4, 23.71], [5.35, 7.69, 23.91], [5.45, 1.27, 23.61], [4.07, 5.13, 23.95], [4.22, 2.88, 24.41], [-1.45, 7.3, 24.07], [7.16, 3.25, 24.61], [2.01, 3.22, 24.27], [-0.45, 5.34, 24.31], [7.41, 1.08, 24.28], [5.12, 4.55, 43.36], [4.21, 6.56, 42.61], [5.3, 8.32, 42.34], [6.0, 4.27, 42.05], [7.63, 4.29, 42.13], [5.56, 5.66, 41.23], [3.33, 1.65, 41.7], [1.54, 0.58, 41.37], [0.68, 6.2, 41.23], [-0.04, 0.36, 41.08], [5.52, 2.93, 41.21], [8.43, 1.8, 40.69], [-0.06, 4.13, 40.72], [3.21, 6.84, 40.57], [4.55, 0.2, 40.77], [1.59, 7.22, 40.37], [2.75, 2.81, 40.05], [5.96, 8.06, 39.74], [4.97, 6.19, 39.12], [6.42, 1.9, 39.51], [7.54, 3.91, 39.0], [1.1, 7.19, 38.82], [3.17, 3.23, 38.52], [2.89, 4.82, 38.32], [4.76, 2.94, 38.28], [-1.24, 8.42, 38.25], [-1.96, 6.34, 38.01], [3.98, 7.57, 37.76], [-1.43, 4.85, 37.62], [2.28, 2.32, 37.49], [0.13, 4.85, 37.22], [1.82, 6.24, 37.05], [6.86, 1.39, 36.97], [0.14, 0.37, 36.97], [7.72, 0.01, 36.76], [-0.1, 8.0, 36.44], [6.82, 4.34, 36.36], [5.49, 2.68, 35.85], [0.9, 2.68, 35.86], [2.23, 4.34, 35.34], [4.48, 8.0, 35.27], [3.13, 0.01, 34.95], [4.72, 0.37, 34.74], [2.27, 1.39, 34.73], [6.41, 6.24, 34.66], [4.71, 4.85, 34.48], [6.86, 2.32, 34.22], [3.13, 4.85, 34.07], [-0.49, 7.52, 33.91], [2.6, 6.34, 33.65], [3.35, 8.4, 33.48], [0.16, 2.88, 33.41], [-1.62, 4.85, 33.4], [7.74, 3.24, 33.19], [5.66, 7.18, 32.87], [2.95, 3.84, 32.79], [1.83, 2.02, 32.27], [0.3, 6.35, 32.28], [1.43, 8.15, 31.77], [7.19, 2.86, 31.7], [6.21, 7.56, 31.38], [-0.1, 0.53, 31.17], [-1.37, 7.21, 31.15], [4.88, 4.08, 31.09], [4.14, 2.02, 30.91], [1.04, 3.18, 30.6], [4.71, 0.54, 30.53], [5.23, 6.66, 30.44], [6.31, 0.52, 30.22], [7.97, 1.91, 29.91], [0.75, 5.67, 29.68], [3.17, 4.76, 29.96], [1.64, 4.31, 29.54], [5.7, 3.43, 29.16], [3.91, 0.02, 29.21], [-0.46, 7.07, 28.47], [3.84, 7.05, 28.94], [5.21, 8.6, 28.21], [1.68, 3.66, 28.05], [5.77, 4.27, 27.75], [7.35, 4.43, 27.39], [5.19, 5.77, 27.92], [3.31, 2.07, 27.89], [1.59, 0.71, 27.89], [0.94, 7.09, 26.88], [0.24, 0.28, 27.07], [4.82, 3.55, 26.62], [-0.37, 1.4, 26.08], [-0.41, 3.76, 25.92], [3.09, 8.13, 25.74], [3.86, 1.03, 25.99], [1.43, 8.17, 25.73], [-2.39, 7.59, 26.2], [4.65, 6.52, 25.56], [0.88, 7.61, 24.31]], "largest_force_eV_per_A": 0.013}, "notes_on_the_results": {"warnings": ["Bi₄Si₃O₁₂'s bare levels, and so the dipole, are those of its partly filled plane, and may be far from a real surface's. So may the line-up, where the crystals hardly bond.", "Alone, the slab of Bi₄Si₃O₁₂ has rearranged, moving an atom of O by 1.3 Å. Its bare levels are that slab's, and the work is measured against it.", "The comparison with measurements had no search of the whole zone, and took every spin–orbit shift from r²SCAN, so it doesn't test how the edges of Bi₄Si₃O₁₂ are found here."]}, "run_times": ["structure search with the learned potential PET-MAD and D3 (195 atoms): 509 s on 16 vCPUs (Intel Xeon).", "r²SCAN+rVV10 potentials and edges of a bulk crystal in our DFT code, 2 runs (38 to 40 atoms): 9 to 25 s each on 16 vCPUs (AMD EPYC).", "HSE06 band edges of a bulk crystal in our DFT code, 2 runs (38 to 40 atoms): 12 to 42 s each on 60 vCPUs (AMD EPYC).", "r²SCAN+rVV10 relaxation of a slab in our DFT code, 5 runs (95 to 195 atoms): 97 to 601 s each on 16 vCPUs (Intel Xeon).", "r²SCAN+rVV10 single point of a slab in our DFT code, 2 runs (195 atoms): 259 to 434 s each on 60 vCPUs (Intel Xeon).", "r²SCAN+rVV10 single point of a slab in our DFT code, 3 runs (95 to 100 atoms): 135 to 163 s each on 16 vCPUs (Intel Xeon).", "HSE06 band edges of Y₂O₃, at listed points and over the zone, in our DFT code (40 atoms): 21 s on 16 vCPUs (AMD EPYC).", "HSE06 band edges of Bi₄Si₃O₁₂, at listed points and over the zone, in our DFT code (38 atoms): 83 s on 16 vCPUs (Intel Xeon).", "HSE06 band edges of Bi₄Si₃O₁₂ over the zone, without and with spin–orbit coupling, each started from r²SCAN, in our DFT code (38 atoms): 3,776 s on 16 vCPUs (Intel Xeon)."]}